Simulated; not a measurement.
{"material": "I4/mmm La₂O₂Te(101) on P6₃/mmc Mg₃BN₃(10-10)", "family": "junctions of semiconductors and insulators", "design": {"substrate": "Mg3BN3", "film": "La2O2Te", "fit": 1}, "method": "One abrupt interface between two stoichiometric slabs in vacuum, at 0 K, with the film strained to the substrate. Indices are on the axes of each space group's standard setting. Each crystal was relaxed beforehand in r²SCAN+rVV10 in VASP. The learned potential PET-MAD ranked its faces and endings, and with D3 chose the arrangement, and but for magnetic metals and some other magnets set the film's thinning and inner displacements and each slab's far face, which DFT holds as they are. r²SCAN+rVV10 in our DFT code (PAW, 480 eV, dipole correction) relaxed up to 6 Å on each side of the interface, and the same atoms of each slab alone, for up to three pairs of endings. The values are those of the pair with the highest work of separation less the cost of its two cuts, which is the potential's less what the bare slabs gain in DFT. Band edges are those of the unstrained bulk crystals in HSE06, plus any spin–orbit shift from r²SCAN in VASP, lined up by the atoms' potentials in each slab's middle, and followed to the interface along any field there.", "check_against_measurements": {"summary": "The valence offsets were compared with published measurements on 103 pairs, whatever face was measured, and the conduction offsets on 40, many of them derived from measured gaps. They were 0.91 and 0.93 eV off (root mean square). Half of the valence offsets were within 0.38 eV, but 19 missed by over 1 eV, and the worst by 3.9 eV. Sorted afterwards, those with a face that is said to be made neutral by a partly filled plane, or with a warning of a field, did no better than predicting no change, and those with a gap of over 6 eV were about 1.2 eV off. The work and the dipole are unchecked. About a fifth of the library was added after this comparison: most of its magnets, ordered alloys and semimetals, every crystal of over 24 atoms, and those with Pr, Nd or a noble gas.", "properties": {"valence offset": {"bar": "missed, with a mean error in a change of 0.92 eV, against a bar of 0.35 and 1.76 for predicting no change", "least_change_taken_as_resolved": "0.95 eV"}, "conduction offset": {"bar": "missed, with a mean error in a change of 0.70 eV, against a bar of 0.35 and 1.42 for predicting no change", "least_change_taken_as_resolved": "0.95 eV"}}}, "known_limit": "Our DFT code often warns that a k-mesh, which is shifted off Γ, lacks the crystal's symmetry. For 107 bulk crystals with that warning, the HSE06 gaps were within 0.1 eV of VASP's. Its effect on the slabs is untested.", "warnings": ["Nothing tests how far the two crystals would react in time, or whether this interface could be grown. Other faces, endings or oxygen contents can give very different values."], "substrate": {"formula": "Mg3BN3", "space_group": "P6_3/mmc", "lattice_lengths_A": [3.521, 3.521, 15.99], "face": "(10-10)", "cells_in_the_ending": 1, "outer_planes_before_relaxing": "Mg₂N, Mg₂B₂N₄ at 1.0 Å, Mg₂N at 2.0 Å", "on_the_relaxed_bare_face": "each element's outermost atom lies at a depth of 0.0 Å for N, 0.0 Å for Mg and 0.9 Å for B", "hse06_gap_eV": 2.58, "r2scan_rvv10_gap_without_spin_orbit_coupling_eV": 1.81, "spin_orbit_coupling_included": false, "bare_ionisation_energy_eV": 4.66, "bare_electron_affinity_eV": 2.08}, "film": {"formula": "La2O2Te", "space_group": "I4/mmm", "lattice_lengths_A": [4.113, 4.113, 13.07], "face": "(101)", "cells_in_the_ending": 1, "outer_planes_before_relaxing": "La, O at 0.4 Å, Te at 1.3 Å, O at 2.3 Å", "on_the_relaxed_bare_face": "each element's outermost atom lies at a depth of 0.0 Å for La, 0.1 Å for O and 1.1 Å for Te", "note": "The lattice lengths are the unstrained crystal's, and the bare levels the strained film's.", "hse06_gap_eV": 2.62, "r2scan_rvv10_gap_without_spin_orbit_coupling_eV": 2.46, "spin_orbit_coupling_included": true, "bare_ionisation_energy_eV": 2.98, "bare_electron_affinity_eV": 0.36}, "fit": "4 cells of La₂O₂Te(101) on 2 of Mg₃BN₃(10-10), with [11-1] along [1-210], in 112.6 Å² and 268 atoms; the film is strained by +3.9% and −3.9% in the plane and +0.4% along its normal", "values": {"valence_offset_eV": 0.96, "conduction_offset_eV": 1.0, "work_of_separation_J_per_m2": 0.99, "shortest_distance_across_A": 1.96, "interface_dipole_eV": -0.72, "alignment": "staggered (type II), with the lower conduction edge in Mg₃BN₃ and the higher valence edge in La₂O₂Te"}, "standard_errors": {}, "definitions": {"valence_offset_eV": "The film's valence edge less the substrate's.", "conduction_offset_eV": "The film's conduction edge less the substrate's.", "work_of_separation_J_per_m2": "The energy to part the interface into two relaxed slabs, with the film still strained.", "shortest_distance_across_A": "The shortest distance between an atom of the substrate and one of the film.", "interface_dipole_eV": "How far joining raises the film's levels against the substrate's, from where a common vacuum level puts them."}, "search": ["the learned potential PET-MAD, with D3's dispersion, relaxed 32 placings, and has a work of separation of 1.00 J/m² for this one", "Mg₃BN₃ ends, before relaxing and in one cell of its face, in Mg₂N, Mg₂B₂N₄ at 1.0 Å, Mg₂N at 2.0 Å", "La₂O₂Te ends, before relaxing and in one cell of its face, in La, O at 0.4 Å, Te at 1.3 Å, O at 2.3 Å"], "other_endings": [], "bonding": "shortest distance across 1.96 Å (O–Mg, the film's atom first); contacts within 1.17 times their covalent radii and 0.7 Å of both atoms' shortest: O–Mg 1.8 per nm² at 1.96–1.97 Å, La–N 3.6 per nm² at 2.46–3.12 Å, Te–Mg 1.8 per nm² at 2.96–3.00 Å, La–B 1.8 per nm² at 2.99–3.05 Å, La–Mg 3.6 per nm² at 3.04–3.71 Å", "structure": {"cell_A": [[-7.042, 0.0, 0.0], [-3.521, -15.99, 0.0], [0.0, 0.0, 50.4]], "symbols": "Mg Mg N Mg Mg B B N N N N Mg Mg N Mg Mg N Mg Mg B B N N N N Mg Mg N Mg Mg N Mg Mg B B N N N N Mg Mg N Mg Mg N Mg Mg B B N N N N Mg Mg N Mg Mg N Mg Mg B B N N N N Mg Mg N Mg Mg N Mg Mg B B N N N N Mg Mg N Mg Mg N Mg Mg B B N N N N Mg Mg N Mg Mg N Mg Mg B B N N N N Mg Mg N Mg Mg N Mg Mg B B N N N N Mg Mg N Mg Mg N Mg Mg B B N N N N Mg Mg N Mg Mg N Mg Mg B B N N N N Mg Mg N Mg Mg N Mg Mg B B N N N N Mg Mg N La O Te O La La O Te O La La O Te O La La O Te O La La O Te O La La O Te O La La O Te O La La O Te O La La O Te O La La O Te O La La O Te O La La O Te O La La O Te O La La O Te O La La O Te O La La O Te O La La O Te O La La O Te O La La O Te O La La O Te O La", "substrate_atoms": 168, "positions_from_the_learned_potential_A": [[-3.52, -13.96, 6.72], [-3.52, -10.02, 6.73], [-3.52, -11.99, 6.73], [-5.28, -4.01, 7.8], [-5.28, -12.0, 7.65], [-1.76, -0.12, 7.59], [-5.28, -7.86, 7.58], [-5.28, -1.43, 7.73], [-5.28, -14.75, 7.52], [-5.28, -9.22, 7.52], [-5.28, -6.55, 7.73], [-3.52, -1.94, 8.66], [-3.52, -6.06, 8.67], [-3.52, -4.0, 8.64], [-5.28, -14.05, 9.62], [-5.28, -9.94, 9.62], [-5.28, -11.99, 9.68], [-3.52, -4.0, 10.7], [-3.52, -11.99, 10.68], [-7.04, -0.01, 10.68], [-3.52, -7.99, 10.69], [-3.52, -1.35, 10.71], [-3.52, -14.66, 10.66], [-3.52, -9.33, 10.66], [-3.52, -6.65, 10.72], [-5.28, -1.96, 11.7], [-5.28, -6.03, 11.7], [-5.28, -4.0, 11.7], [-7.04, -14.03, 12.71], [-7.04, -9.96, 12.71], [-7.04, -11.99, 12.71], [-5.28, -4.0, 13.73], [-5.28, -11.99, 13.73], [-1.76, 0.0, 13.73], [-5.28, -8.0, 13.73], [-5.28, -1.34, 13.73], [-5.28, -14.65, 13.73], [-5.28, -9.33, 13.73], [-5.28, -6.66, 13.73], [-3.52, -1.96, 14.74], [-3.52, -6.03, 14.74], [-3.52, -4.0, 14.74], [-5.28, -14.03, 15.76], [-5.28, -9.96, 15.76], [-5.28, -11.99, 15.76], [-3.52, -4.0, 16.78], [-3.52, -11.99, 16.78], [-0.0, 0.0, 16.78], [-3.52, -8.0, 16.78], [-3.52, -1.34, 16.78], [-3.52, -14.65, 16.78], [-3.52, -9.33, 16.78], [-3.52, -6.66, 16.78], [-5.28, -1.96, 17.79], [-5.28, -6.03, 17.79], [-5.28, -4.0, 17.79], [-7.04, -14.03, 18.81], [-7.03, -9.97, 18.79], [-7.03, -12.0, 18.84], [-5.25, -3.99, 19.8], [-5.28, -12.02, 19.87], [-5.29, -15.93, 19.83], [-5.28, -8.02, 19.83], [-5.28, -1.31, 19.83], [-5.26, -14.59, 19.83], [-5.29, -9.36, 19.83], [-5.27, -6.69, 19.83], [-3.53, -1.92, 20.9], [-3.53, -6.06, 20.88], [-3.53, -3.99, 20.86], [-5.17, -14.09, 21.9], [-5.37, -9.91, 21.88], [-5.27, -12.0, 22.05], [-7.05, -3.89, 22.66], [-7.07, -12.38, 22.79], [-7.06, -15.83, 22.93], [-7.01, -7.89, 22.84], [-7.15, -1.55, 22.88], [-7.05, -14.51, 22.76], [-6.98, -9.21, 22.88], [-7.0, -6.55, 22.93], [-5.25, -1.94, 24.0], [-5.18, -5.91, 23.86], [-5.35, -3.93, 23.8], [-7.05, -13.96, 6.72], [-7.04, -10.02, 6.73], [-7.05, -11.99, 6.73], [-1.76, -4.01, 7.8], [-8.81, -12.0, 7.65], [-5.28, -0.12, 7.59], [-1.76, -7.86, 7.58], [-1.76, -1.43, 7.73], [-8.81, -14.75, 7.52], [-8.8, -9.22, 7.52], [-1.76, -6.55, 7.73], [-7.04, -1.94, 8.66], [-7.04, -6.06, 8.67], [-7.04, -4.0, 8.64], [-8.8, -14.05, 9.62], [-8.8, -9.94, 9.62], [-8.8, -11.99, 9.68], [-7.04, -4.0, 10.7], [-7.04, -11.99, 10.68], [-3.52, -0.01, 10.68], [-7.04, -7.99, 10.69], [-7.04, -1.35, 10.71], [-7.04, -14.66, 10.66], [-7.04, -9.33, 10.66], [-7.04, -6.65, 10.72], [-1.76, -1.96, 11.7], [-1.76, -6.03, 11.7], [-1.76, -4.0, 11.7], [-3.52, -14.03, 12.71], [-3.52, -9.96, 12.71], [-3.52, -11.99, 12.71], [-1.76, -4.0, 13.73], [-8.8, -11.99, 13.73], [-5.28, 0.0, 13.73], [-1.76, -8.0, 13.73], [-1.76, -1.34, 13.73], [-8.8, -14.65, 13.73], [-8.8, -9.33, 13.73], [-1.76, -6.66, 13.73], [-7.04, -1.96, 14.74], [-7.04, -6.03, 14.74], [-7.04, -4.0, 14.74], [-8.8, -14.03, 15.76], [-8.8, -9.96, 15.76], [-8.8, -11.99, 15.76], [-7.04, -4.0, 16.78], [-7.04, -11.99, 16.78], [-3.52, 0.0, 16.78], [-7.04, -8.0, 16.78], [-7.04, -1.34, 16.78], [-7.04, -14.65, 16.78], [-7.04, -9.33, 16.78], [-7.04, -6.66, 16.78], [-1.76, -1.96, 17.79], [-1.76, -6.03, 17.79], [-1.76, -4.0, 17.79], [-3.52, -14.02, 18.79], [-3.51, -9.96, 18.82], [-3.52, -11.99, 18.85], [-1.8, -4.03, 19.8], [-8.79, -12.02, 19.83], [-8.81, -15.96, 19.82], [-8.79, -8.0, 19.82], [-1.8, -1.28, 19.82], [-8.82, -14.62, 19.81], [-8.76, -9.33, 19.8], [-1.77, -6.66, 19.84], [-7.07, -1.96, 20.73], [-7.03, -6.02, 20.82], [-7.05, -3.99, 20.7], [-8.93, -14.09, 21.88], [-8.61, -9.9, 21.85], [-8.77, -12.0, 21.9], [-3.52, -4.01, 22.87], [-3.46, -11.56, 22.66], [-0.05, -0.22, 22.75], [-3.5, -8.14, 22.84], [-3.55, -1.19, 22.98], [-3.53, -14.89, 22.8], [-3.47, -9.45, 22.66], [-3.52, -6.79, 22.92], [-1.91, -2.11, 23.89], [-1.8, -6.06, 23.89], [-1.68, -4.07, 23.83], [-1.96, -6.79, 43.68], [-2.5, -9.02, 43.54], [-6.21, -8.11, 42.6], [-2.66, -6.97, 41.57], [-3.36, -9.23, 41.29], [-7.11, -10.55, 39.93], [-8.71, -8.82, 39.62], [-5.12, -7.77, 38.65], [-7.68, -10.68, 37.67], [-2.18, -8.93, 37.3], [-5.97, -10.24, 36.06], [-7.52, -8.5, 35.69], [-3.93, -7.41, 34.71], [-6.49, -10.32, 33.73], [-8.03, -8.57, 33.36], [-4.78, -9.88, 32.12], [-6.33, -8.14, 31.75], [-2.74, -7.05, 30.77], [-5.34, -10.01, 29.84], [-6.94, -8.3, 29.51], [-3.67, -9.59, 28.14], [-5.32, -7.96, 27.87], [-1.77, -6.76, 26.74], [-4.52, -9.89, 25.96], [-6.13, -8.36, 25.69], [-8.13, -10.79, 43.68], [-8.66, -13.02, 43.54], [-5.33, -12.11, 42.6], [-8.82, -10.96, 41.57], [-9.52, -13.23, 41.29], [-6.23, -14.55, 39.93], [-7.83, -12.82, 39.62], [-4.24, -11.77, 38.65], [-6.8, -14.68, 37.67], [-8.34, -12.93, 37.3], [-5.09, -14.23, 36.06], [-6.64, -12.5, 35.69], [-3.05, -11.41, 34.71], [-5.61, -14.32, 33.73], [-7.15, -12.57, 33.36], [-3.9, -13.87, 32.12], [-5.45, -12.14, 31.75], [-8.9, -11.05, 30.77], [-4.39, -13.97, 29.83], [-6.02, -12.28, 29.5], [-9.7, -13.51, 28.22], [-4.32, -11.84, 27.94], [-7.9, -10.85, 26.79], [-3.4, -13.61, 25.98], [-5.02, -12.07, 25.81], [-7.25, -14.79, 43.68], [-4.26, -1.02, 43.54], [-0.93, -0.11, 42.6], [-7.94, -14.96, 41.57], [-5.12, -1.23, 41.29], [-1.83, -2.56, 39.93], [-3.43, -0.83, 39.62], [-10.4, -15.77, 38.65], [-2.4, -2.69, 37.67], [-3.94, -0.94, 37.3], [-0.69, -2.24, 36.06], [-2.24, -0.5, 35.69], [-9.21, -15.41, 34.71], [-1.21, -2.33, 33.73], [-2.75, -0.58, 33.36], [-6.55, -1.88, 32.12], [-1.05, -0.14, 31.75], [-8.02, -15.05, 30.77], [-7.03, -1.99, 29.79], [-1.56, -0.23, 29.44], [-5.35, -1.58, 28.09], [-10.36, -15.76, 27.87], [-6.81, -14.64, 26.84], [-6.02, -1.62, 25.79], [-3.9, -15.74, 25.65], [-2.84, -2.8, 43.68], [-3.38, -5.02, 43.54], [-7.09, -4.11, 42.6], [-3.54, -2.97, 41.57], [-4.24, -5.23, 41.29], [-7.99, -6.55, 39.93], [-2.55, -4.83, 39.62], [-6.0, -3.77, 38.65], [-1.52, -6.68, 37.67], [-3.06, -4.94, 37.3], [-6.85, -6.24, 36.06], [-1.36, -4.5, 35.69], [-4.81, -3.41, 34.71], [-7.37, -6.32, 33.73], [-1.87, -4.58, 33.36], [-5.66, -5.88, 32.12], [-7.21, -4.14, 31.75], [-3.62, -3.05, 30.77], [-6.22, -6.02, 29.78], [-7.75, -4.23, 29.46], [-4.62, -5.72, 28.02], [-6.01, -3.87, 27.86], [-2.39, -2.39, 26.87], [-5.47, -6.14, 25.79], [-6.87, -4.06, 25.67]], "relaxed_positions_A": [[-3.52, -13.96, 6.72], [-3.52, -10.02, 6.73], [-3.52, -11.99, 6.73], [-5.28, -4.01, 7.8], [-5.28, -12.0, 7.65], [-1.76, -0.12, 7.59], [-5.28, -7.86, 7.58], [-5.28, -1.43, 7.73], [-5.28, -14.75, 7.52], [-5.28, -9.22, 7.52], [-5.28, -6.55, 7.73], [-3.52, -1.94, 8.66], [-3.52, -6.06, 8.67], [-3.52, -4.0, 8.64], [-5.28, -14.05, 9.62], [-5.28, -9.94, 9.62], [-5.28, -11.99, 9.68], [-3.52, -4.0, 10.7], [-3.52, -11.99, 10.68], [-7.04, -0.01, 10.68], [-3.52, -7.99, 10.69], [-3.52, -1.35, 10.71], [-3.52, -14.66, 10.66], [-3.52, -9.33, 10.66], [-3.52, -6.65, 10.72], [-5.28, -1.96, 11.7], [-5.28, -6.03, 11.7], [-5.28, -4.0, 11.7], [-7.04, -14.03, 12.71], [-7.04, -9.96, 12.71], [-7.04, -11.99, 12.71], [-5.28, -4.0, 13.73], [-5.28, -11.99, 13.73], [-1.76, 0.0, 13.73], [-5.28, -8.0, 13.73], [-5.28, -1.34, 13.73], [-5.28, -14.65, 13.73], [-5.28, -9.33, 13.73], [-5.28, -6.66, 13.73], [-3.52, -1.96, 14.74], [-3.52, -6.03, 14.74], [-3.52, -4.0, 14.74], [-5.28, -14.03, 15.76], [-5.28, -9.96, 15.76], [-5.28, -11.99, 15.76], [-3.52, -4.0, 16.78], [-3.52, -11.99, 16.78], [0.0, 0.0, 16.78], [-3.52, -8.0, 16.78], [-3.52, -1.34, 16.78], [-3.52, -14.65, 16.78], [-3.52, -9.33, 16.78], [-3.52, -6.66, 16.78], [-5.28, -1.96, 17.79], [-5.28, -6.03, 17.79], [-5.28, -4.0, 17.79], [-7.04, -14.03, 18.82], [-7.02, -9.96, 18.8], [-7.02, -12.0, 18.84], [-5.25, -3.99, 19.81], [-5.27, -12.03, 19.88], [-5.29, -15.93, 19.82], [-5.28, -8.02, 19.83], [-5.28, -1.31, 19.83], [-5.26, -14.58, 19.82], [-5.29, -9.36, 19.82], [-5.27, -6.68, 19.83], [-3.53, -1.92, 20.91], [-3.52, -6.07, 20.89], [-3.52, -3.99, 20.86], [-5.16, -14.09, 21.9], [-5.35, -9.91, 21.88], [-5.25, -12.0, 22.03], [-7.05, -3.87, 22.69], [-7.07, -12.38, 22.78], [-7.04, -15.83, 22.91], [-7.0, -7.92, 22.85], [-7.16, -1.54, 22.9], [-7.03, -14.51, 22.72], [-6.97, -9.24, 22.87], [-7.0, -6.58, 22.94], [-5.23, -1.94, 24.03], [-5.18, -5.92, 23.88], [-5.33, -3.93, 23.79], [-7.05, -13.96, 6.72], [-7.04, -10.02, 6.73], [-7.05, -11.99, 6.73], [-1.76, -4.01, 7.8], [-8.81, -12.0, 7.65], [-5.28, -0.12, 7.59], [-1.76, -7.86, 7.58], [-1.76, -1.43, 7.73], [-8.81, -14.75, 7.52], [-8.8, -9.22, 7.52], [-1.76, -6.55, 7.73], [-7.04, -1.94, 8.66], [-7.04, -6.06, 8.67], [-7.04, -4.0, 8.64], [-8.8, -14.05, 9.62], [-8.8, -9.94, 9.62], [-8.8, -11.99, 9.68], [-7.04, -4.0, 10.7], [-7.04, -11.99, 10.68], [-3.52, -0.01, 10.68], [-7.04, -7.99, 10.69], [-7.04, -1.35, 10.71], [-7.04, -14.66, 10.66], [-7.04, -9.33, 10.66], [-7.04, -6.65, 10.72], [-1.76, -1.96, 11.7], [-1.76, -6.03, 11.7], [-1.76, -4.0, 11.7], [-3.52, -14.03, 12.71], [-3.52, -9.96, 12.71], [-3.52, -11.99, 12.71], [-1.76, -4.0, 13.73], [-8.8, -11.99, 13.73], [-5.28, 0.0, 13.73], [-1.76, -8.0, 13.73], [-1.76, -1.34, 13.73], [-8.8, -14.65, 13.73], [-8.8, -9.33, 13.73], [-1.76, -6.66, 13.73], [-7.04, -1.96, 14.74], [-7.04, -6.03, 14.74], [-7.04, -4.0, 14.74], [-8.8, -14.03, 15.76], [-8.8, -9.96, 15.76], [-8.8, -11.99, 15.76], [-7.04, -4.0, 16.78], [-7.04, -11.99, 16.78], [-3.52, 0.0, 16.78], [-7.04, -8.0, 16.78], [-7.04, -1.34, 16.78], [-7.04, -14.65, 16.78], [-7.04, -9.33, 16.78], [-7.04, -6.66, 16.78], [-1.76, -1.96, 17.79], [-1.76, -6.03, 17.79], [-1.76, -4.0, 17.79], [-3.51, -14.02, 18.79], [-3.51, -9.95, 18.83], [-3.52, -11.99, 18.84], [-1.79, -4.04, 19.81], [-8.79, -12.01, 19.83], [-8.81, -15.96, 19.82], [-8.78, -8.0, 19.82], [-1.8, -1.27, 19.82], [-8.81, -14.62, 19.8], [-8.75, -9.34, 19.8], [-1.76, -6.66, 19.84], [-7.07, -1.95, 20.76], [-7.03, -6.02, 20.85], [-7.05, -3.99, 20.71], [-8.92, -14.09, 21.88], [-8.62, -9.9, 21.86], [-8.77, -12.0, 21.89], [-3.51, -4.02, 22.88], [-3.44, -11.57, 22.72], [-0.05, -0.21, 22.78], [-3.49, -8.14, 22.84], [-3.54, -1.2, 22.98], [-3.52, -14.87, 22.8], [-3.47, -9.46, 22.66], [-3.52, -6.78, 22.92], [-1.93, -2.12, 23.96], [-1.8, -6.07, 23.93], [-1.68, -4.08, 23.83], [-2.0, -6.79, 43.76], [-2.54, -9.02, 43.62], [-6.25, -8.11, 42.68], [-2.7, -6.97, 41.65], [-3.39, -9.23, 41.38], [-7.15, -10.55, 40.02], [-8.75, -8.83, 39.71], [-5.15, -7.77, 38.73], [-7.71, -10.68, 37.76], [-2.22, -8.94, 37.39], [-6.01, -10.24, 36.14], [-7.56, -8.5, 35.78], [-3.96, -7.41, 34.79], [-6.52, -10.32, 33.81], [-8.07, -8.57, 33.45], [-4.82, -9.88, 32.2], [-6.37, -8.14, 31.84], [-2.77, -7.05, 30.85], [-5.36, -10.0, 29.9], [-6.98, -8.3, 29.58], [-3.7, -9.59, 28.2], [-5.35, -7.95, 27.91], [-1.78, -6.74, 26.81], [-4.54, -9.88, 25.99], [-6.15, -8.35, 25.75], [-8.16, -10.79, 43.76], [-8.7, -13.02, 43.62], [-5.37, -12.11, 42.68], [-8.86, -10.97, 41.65], [-9.55, -13.23, 41.38], [-6.27, -14.55, 40.02], [-7.87, -12.82, 39.71], [-4.27, -11.77, 38.73], [-6.83, -14.68, 37.76], [-8.38, -12.93, 37.39], [-5.13, -14.24, 36.14], [-6.68, -12.5, 35.78], [-3.08, -11.41, 34.79], [-5.64, -14.32, 33.81], [-7.19, -12.57, 33.45], [-3.94, -13.88, 32.2], [-5.49, -12.14, 31.84], [-8.94, -11.05, 30.85], [-4.42, -13.97, 29.89], [-6.05, -12.28, 29.57], [-9.72, -13.51, 28.28], [-4.34, -11.84, 28.0], [-7.9, -10.81, 26.92], [-3.42, -13.6, 26.01], [-5.05, -12.07, 25.88], [-7.28, -14.79, 43.76], [-4.3, -1.03, 43.62], [-0.97, -0.12, 42.68], [-7.98, -14.96, 41.65], [-5.15, -1.24, 41.38], [-1.87, -2.56, 40.02], [-3.47, -0.83, 39.71], [-10.43, -15.77, 38.73], [-2.43, -2.69, 37.76], [-3.98, -0.94, 37.39], [-0.73, -2.24, 36.14], [-2.28, -0.51, 35.78], [-9.24, -15.41, 34.79], [-1.24, -2.33, 33.81], [-2.79, -0.58, 33.45], [-6.58, -1.88, 32.2], [-1.09, -0.15, 31.84], [-8.06, -15.05, 30.85], [-7.06, -1.99, 29.86], [-1.58, -0.22, 29.51], [-5.37, -1.6, 28.16], [-10.37, -15.77, 27.91], [-6.83, -14.66, 26.89], [-6.02, -1.64, 25.81], [-3.89, -15.74, 25.71], [-2.88, -2.8, 43.76], [-3.42, -5.02, 43.62], [-7.13, -4.11, 42.68], [-3.58, -2.97, 41.65], [-4.27, -5.23, 41.38], [-8.03, -6.56, 40.02], [-2.59, -4.83, 39.71], [-6.03, -3.78, 38.73], [-1.55, -6.69, 37.76], [-3.1, -4.94, 37.39], [-6.89, -6.24, 36.14], [-1.4, -4.5, 35.78], [-4.84, -3.42, 34.79], [-7.4, -6.33, 33.81], [-1.91, -4.58, 33.45], [-5.7, -5.88, 32.2], [-7.25, -4.14, 31.84], [-3.65, -3.06, 30.85], [-6.26, -6.02, 29.84], [-7.78, -4.22, 29.53], [-4.65, -5.73, 28.1], [-6.03, -3.87, 27.91], [-2.38, -2.4, 26.91], [-5.49, -6.13, 25.81], [-6.86, -4.06, 25.71]], "largest_force_eV_per_A": 0.068}, "run_times": ["structure search with the learned potential PET-MAD and D3 (268 atoms): 703 s on 16 vCPUs (AMD EPYC).", "r²SCAN+rVV10 potentials and edges of a bulk crystal in our DFT code, 2 runs (5 to 14 atoms): 5 to 6 s each on 16 vCPUs (AMD EPYC).", "HSE06 band edges of a bulk crystal in our DFT code, 2 runs (5 to 14 atoms): 7 to 17 s each on 16 vCPUs (AMD EPYC, Intel Xeon).", "r²SCAN+rVV10 relaxation of a slab in our DFT code, 3 runs (100 to 268 atoms): 149 to 1,528 s each on 16 vCPUs (Intel Xeon).", "r²SCAN+rVV10 single point of a slab in our DFT code, 3 runs (100 to 268 atoms): 120 to 839 s each on 16 vCPUs (AMD EPYC, Intel Xeon)."]}